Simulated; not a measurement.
{"formula": "Ta3MoMn8", "space_group": "P3m1", "property": "magnetic ground state among collinear orders", "method": {"name": "r²SCAN", "program": "dft", "known_error": "On metals of V to Ni other than oxides and halides in our tests, it told rightly whether a magnet has a net moment or is an antiferromagnet in 82 of 96, made strong magnets' net moments 14% too large on average, and gave moments to 13 of 22 that have no magnetic order. Its competing phases and elements may have used any of our builds. Put on one zero, their energies agreed within 0.13 meV per atom in nine of ten, but about one magnetic run in fifty ended in another state."}, "notes": ["The moments are spins alone, and a site's is that within a sphere whose radius is about 0.4 of its atom's shortest bond.", "A label such as Ta3 counts that element's sites, in the structure's order.", "The values with spin–orbit coupling rest on a further run, with no atom moved and the spins started along c. All the others leave it out.", "Plain r²SCAN's moments in the antiferromagnetic metals that we tested were about right where the measured ones are large, but 1 to 2 μB too high where those are about 2 μB or less. Plain r²SCAN also gives moments, small or large, to many metals that have no magnetic order."], "caution": "Some of these results are doubtful; see the notes after them.", "structure": {"cell": {"a": 4.96, "c": 7.961}, "sites": [["Ta", "1a", 0, 0, 0], ["Ta", "1a", 0, 0, 0.3661], ["Ta", "1b", "1/3", "2/3", 0.5076], ["Mo", "1b", "1/3", "2/3", 0.8678], ["Mn", "1c", "2/3", "1/3", 0.4358], ["Mn", "1c", "2/3", "1/3", 0.9352], ["Mn", "3d", 0.4945, 0.5055, 0.185], ["Mn", "3d", 0.8389, 0.1611, 0.6859]], "relaxed_in": "r²SCAN", "starting_structure": "a guess, made by putting other elements into another crystal's structure, and relaxing or resizing it with learned potentials"}, "values": {"magnetic_order": "antiferromagnetic", "kind_of_order_is_decided_in_this_method": true, "net_moment_μB_per_formula_unit": 0.0, "site_moments_μB": {"Ta3": [0.03, -0.03], "Mo": [0.21, -0.21], "Mn1": [2.68, -2.68], "Mn2": [2.76, -2.76], "Mn3": [2.82, -2.82], "Mn4": [2.81, -2.81, 2.78, -2.78]}, "with_spin_orbit": {"sizes_of_spin_moments_μB": {"Mo": 0.2, "Mn": {"from": 2.67, "to": 2.82}}}, "without_it_on_the_same_k_points": {"sizes_of_spin_moments_μB": {"Mo": 0.22, "Mn": {"from": 2.67, "to": 2.83}}}, "list_of_orders": [{"order": "the ground state's order (spins opposed in 2/3 of the Mn4–Mn4 pairs at 2.40 Å, all of the Mn2–Mn4 pairs at 2.48 Å, all of the Mn2–Mn3 pairs at 2.48 Å and all of the Mn1–Mn4 pairs at 2.48 Å)", "energy_meV_per_magnetic_atom": -71}, {"order": "spins opposed in 2/3 of the Mn4–Mn4 pairs at 2.40 Å, 2/3 of the Mn2–Mn4 pairs at 2.48 Å, 2/3 of the Mn2–Mn3 pairs at 2.48 Å and 2/3 of the Mn1–Mn4 pairs at 2.48 Å", "energy_meV_per_magnetic_atom": -6.1}, {"order": "spins opposed in none of the Mn4–Mn4 pairs at 2.40 Å, all of the Mn2–Mn4 pairs at 2.48 Å, all of the Mn2–Mn3 pairs at 2.48 Å and all of the Mn1–Mn4 pairs at 2.48 Å", "energy_meV_per_magnetic_atom": 0}]}, "ground_state": {"method": "r²SCAN", "program": "dft", "energy_above_hull_meV_per_atom": 27}, "notes_on_the_results": {"notes": ["By their coarse meshes of k-points, the list's energies can be several meV off.", "Spins are opposed in 2/3 of the Mn4–Mn4 pairs at 2.40 Å and in 2/3 of the Mn3–Mn3 pairs at 2.40 Å.", "This is the lowest state found from 70 collinear starts. The list's distances and energies, per Mn, are from rougher runs with fewer k-points, on one structure close to the final one. With the two compared states relaxed and with the full k-points, this state lies 70 meV per Mn below the state that parallel spins led to. Some spins of a parallel start turned over by themselves, so there is no relaxed parallel state to compare with. The list leaves out further states, from +26 up.", "By our own fit to the orders' energies, the couplings compete. So a non-collinear order, which this search leaves out, may be lower.", "In its magnetic order, a distortion strains the crystal by up to 1.1% and shifts atoms by up to 0.08 Å, which is averaged out in the structure that is given."]}}